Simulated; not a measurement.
{"material": "Pbcn Mo₂C(010) on I-42m Cu₂ZnGeSe₄(101)", "family": "metals on semiconductors and insulators", "design": {"substrate": "Cu2ZnGeSe4", "film": "Mo2C", "fit": 1}, "method": "One abrupt interface between two stoichiometric slabs in vacuum, at 0 K, with the film strained to the substrate. Indices are on the axes of each space group's standard setting. Each crystal was relaxed beforehand in r²SCAN+rVV10 in VASP. The learned potential PET-MAD ranked its faces and endings, and with D3 chose the arrangement, and but for magnetic metals and some other magnets set the film's thinning and inner displacements and each slab's far face, which DFT holds as they are. r²SCAN+rVV10 in our DFT code (PAW, 480 eV, dipole correction) relaxed up to 6 Å on each side of the interface, and the same atoms of each slab alone, for up to three pairs of endings. The values are those of the pair with the highest work of separation less the cost of its two cuts, which is the potential's less what the bare slabs gain in DFT. Band edges are those of the unstrained bulk crystals in HSE06, plus any spin–orbit shift from r²SCAN in VASP, lined up by the atoms' potentials in each slab's middle, and followed to the interface along any field there.", "check_against_measurements": {"summary": "The barriers were compared with published measurements on 249 pairs, whatever face was measured and with a pair's two barriers related by its measured gap, and were 0.45 eV off for electrons and 0.53 for holes (root mean square), with the largest misses on wide gaps. Their differences between two substrates under one metal beat predicting none, though for electrons only narrowly without the gaps of over 5 eV, but those between two metals on one substrate didn't: they were 0.44 eV off against 0.38, though 70% of those measured at 0.2 eV or more had the right sign. The works were compared with those of 62 pairs, mostly from liquid drops on ceramics or glass and then raised by 28% (the median by which the solid metals' calculated surface energies exceed their liquids' measured surface tensions), and were 0.76 J/m² too high on average, most of all on nitrides, SiC and diamond, and their differences were worse than predicting none (1.04 against 0.54 J/m²). The dipole is unchecked. Where two metals' barriers were calculated to differ by 0.65 eV or more, the measured difference was typically a third of that, so a ranking of metals is the calculation's, and may not hold in real contacts. The 25 electron barriers that were calculated at 0.6 eV or less, with 1.5 eV or more for holes, were 0.5 eV too low on average. About a fifth of the library was added after this comparison: most of its magnets, ordered alloys and semimetals, every crystal of over 24 atoms, and those with Pr, Nd or a noble gas. Eleven electron barriers with those metals, seven of them Cr's, were then 0.77 eV off, or 0.43 without Cr on BN, which was 2.2 eV too low. Three more were stopped unfinished.", "properties": {"electron barrier": {"bar": "missed, with an error in a change of substrate of 0.63 eV, against a bar of 0.40 and 1.31 for predicting no change", "least_change_taken_as_resolved": "0.65 eV"}, "hole barrier": {"bar": "missed, with an error in a change of substrate of 0.80 eV, against a bar of 0.40 and 1.71 for predicting no change", "least_change_taken_as_resolved": "0.8 eV"}}, "failed": {"a barrier's change between two metals on one substrate": "an error of 0.44 eV, against a bar of 0.40 and 0.38 for predicting no change", "work of separation": "an error in a change of 1.04 J/m², against a bar of 0.45 and 0.54 for predicting no change"}}, "known_limit": "Against measurements of liquid metals on crystals with a gap, this method's works of separation did worse than predicting no change. They are those of ideal, clean faces, and can be many times the measured ones, above all on diamond, SiC and nitrides. Our DFT code often warns that a k-mesh, which is shifted off Γ, lacks the crystal's symmetry. For 107 bulk crystals with that warning, the HSE06 gaps were within 0.1 eV of VASP's. Its effect on the slabs is untested.", "warnings": ["Nothing tests how far the two crystals would react in time, or whether this interface could be grown. Other faces, endings or oxygen contents can give very different values."], "caution": "Some of these results are doubtful; see the notes after them.", "substrate": {"formula": "Cu2ZnGeSe4", "space_group": "I-42m", "lattice_lengths_A": [5.562, 5.562, 11.136], "face": "(101)", "cells_in_the_ending": 1, "outer_planes_before_relaxing": "Se, Ge at 0.6 Å, Se at 1.2 Å, Cu at 1.8 Å", "on_the_relaxed_bare_face": "each element's outermost atom lies at a depth of 0.0 Å for Se, 1.1 Å for Ge, 1.7 Å for Cu and 3.0 Å for Zn", "hse06_gap_eV": 0.8, "r2scan_rvv10_gap_without_spin_orbit_coupling_eV": 0.11, "spin_orbit_coupling_included": true, "bare_ionisation_energy_eV": 5.71, "bare_electron_affinity_eV": 4.92}, "film": {"formula": "Mo2C", "space_group": "Pbcn", "lattice_lengths_A": [4.721, 6.046, 5.207], "face": "(010)", "cells_in_the_ending": 1, "outer_planes_before_relaxing": "Mo₂C, Mo₂C at 1.5 Å", "on_the_relaxed_bare_face": "each element's outermost atom lies at a depth of 0.0 Å for C and 0.2 Å for Mo", "note": "The lattice lengths are the unstrained crystal's, and the bare levels the strained film's.", "bare_work_function_eV": 4.49}, "fit": "3 cells of Mo₂C(010) on 2 of Cu₂ZnGeSe₄(101), with [101] along [11-1], in 69.2 Å² and 152 atoms; the film is strained by −2.5% and −3.7% in the plane and +3.5% along its normal", "values": {"electron_barrier_eV": 0.15, "hole_barrier_eV": 0.64, "work_of_separation_J_per_m2": 2.6, "shortest_distance_across_A": 2.45, "interface_dipole_eV": -0.58}, "standard_errors": {"work_of_separation_J_per_m2": 0.06, "electron_barrier_eV": 0.21, "hole_barrier_eV": 0.21, "interface_dipole_eV": 0.26, "shortest_distance_across_A": 0.24}, "definitions": {"electron_barrier_eV": "The substrate's conduction edge less the Fermi level.", "hole_barrier_eV": "The Fermi level less the substrate's valence edge.", "work_of_separation_J_per_m2": "The energy to part the interface into two relaxed slabs, with the film still strained.", "shortest_distance_across_A": "The shortest distance between an atom of the substrate and one of the film.", "interface_dipole_eV": "How far joining raises the film's levels against the substrate's, from where a common vacuum level puts them.", "standard_errors": "Rough allowances for tied endings, a field in a slab, charge in r²SCAN's bands or a semimetal's gap on the k-mesh. They aren't statistical, and leave out the method's own error."}, "search": ["the learned potential PET-MAD, with D3's dispersion, relaxed 32 placings of 4 pairs of endings, and has a work of separation of 2.55 J/m² for this one", "Cu₂ZnGeSe₄ ends, before relaxing and in one cell of its face, in Se, Ge at 0.6 Å, Se at 1.2 Å, Cu at 1.8 Å", "Mo₂C ends, before relaxing and in one cell of its face, in Mo₂C, Mo₂C at 1.5 Å"], "other_endings": ["in the same DFT with Cu₂ZnGeSe₄ ending in Cu, Se at 0.6 Å, Zn at 1.2 Å, Se at 1.9 Å, which ranks 0.16 J/m² behind: electron barrier 0.16 eV, hole barrier 0.64 eV, dipole −0.61 eV and work of separation 2.44 J/m², with a bare ionisation energy of 5.73 eV for Cu₂ZnGeSe₄ and C–Cu nearest across (its joined cell's furthest atom, of Cu, moved 2.41 Å; less sure, for charge in r²SCAN's own bands, a rearranged joined cell and the start of a reaction or of mixing)", "in the same DFT with Mo₂C ending in another arrangement of the same planes, which ranks 0.18 J/m² behind: electron barrier 0.28 eV, hole barrier 0.51 eV, dipole −0.90 eV and work of separation 2.48 J/m², with a bare work function of 4.30 eV for Mo₂C and C–Cu nearest across (its joined cell's furthest atom, of Cu, moved 1.63 Å; less sure, for charge in r²SCAN's own bands, a rearranged joined cell and the start of a reaction or of mixing)", "another pair of endings ties with the first, in this ranking or in the potential's alone, so its values could have come first"], "bonding": "shortest distance across 2.45 Å (C–Ge, the film's atom first); contacts within 1.17 times their covalent radii and 0.7 Å of both atoms' shortest: Mo–Ge 7.2 per nm² at 2.50–2.84 Å, Mo–Se 11.6 per nm² at 2.53–2.80 Å", "structure": {"cell_A": [[-2.781, 6.224, 0.0], [-8.342, -6.224, 0.0], [0.0, 0.0, 50.4]], "symbols": "Cu Se Zn Se Cu Se Ge Se Cu Se Zn Se Cu Se Ge Se Cu Se Zn Se Cu Se Ge Se Cu Se Zn Se Cu Se Ge Se Cu Se Zn Se Cu Se Ge Se Cu Se Zn Se Cu Se Ge Se Cu Se Zn Se Cu Se Ge Se Cu Se Zn Se Cu Se Ge Se Cu Se Zn Se Cu Se Ge Se Cu Se Zn Se Cu Se Ge Se Mo Mo C C Mo Mo Mo Mo C C Mo Mo Mo Mo C C Mo Mo Mo Mo C C Mo Mo Mo Mo C C Mo Mo Mo Mo C C Mo Mo Mo Mo C C Mo Mo Mo Mo C C Mo Mo Mo Mo C C Mo Mo Mo Mo C C Mo Mo Mo Mo C C Mo Mo Mo Mo C C Mo Mo", "substrate_atoms": 80, "positions_from_the_learned_potential_A": [[-2.6, 3.06, 7.82], [-9.52, -1.66, 7.0], [-10.7, -0.29, 8.47], [-4.27, 1.98, 8.89], [-8.71, -2.33, 9.15], [-7.08, -0.62, 9.96], [-2.77, 1.33, 10.64], [-9.76, -3.01, 11.21], [-2.85, 5.06, 11.78], [-4.14, 0.59, 12.46], [-8.34, -3.72, 13.09], [-6.92, -1.79, 13.71], [-2.78, 0.02, 14.33], [-1.42, 1.85, 15.0], [-2.78, 3.75, 15.58], [-9.76, -0.58, 16.15], [-8.34, -4.96, 16.82], [-4.14, 3.07, 17.44], [-8.34, -1.23, 18.06], [-1.36, 0.69, 18.69], [-2.78, 2.5, 19.31], [-9.76, -1.89, 19.98], [-8.34, -6.21, 20.55], [-4.2, 1.91, 21.13], [-8.34, -2.48, 21.8], [-6.92, -0.67, 22.42], [-2.78, 1.25, 23.04], [-9.71, -3.05, 23.66], [-2.78, 4.99, 24.28], [-4.2, 0.6, 24.95], [-8.34, -3.73, 25.53], [-6.92, -1.9, 26.22], [-2.68, 0.08, 26.69], [-1.41, 1.94, 27.35], [-3.04, 3.67, 28.11], [-10.05, -0.56, 28.39], [-8.08, -4.62, 28.98], [-6.32, -3.68, 30.28], [-9.68, -1.03, 30.74], [-1.27, 1.38, 30.73], [-5.38, -3.16, 7.82], [-3.96, -1.66, 7.0], [-5.14, -0.29, 8.47], [-7.05, -4.24, 8.89], [-3.15, -2.33, 9.15], [-1.52, -0.62, 9.96], [-8.33, 1.33, 10.64], [-4.2, -3.01, 11.21], [-5.63, -1.17, 11.78], [-9.71, 0.59, 12.46], [-5.56, 2.51, 13.09], [-4.14, 4.43, 13.71], [-8.34, 0.02, 14.33], [-6.98, 1.85, 15.0], [-5.56, -2.47, 15.58], [-4.2, -0.58, 16.15], [-5.56, 1.26, 16.82], [-6.92, -3.15, 17.44], [-2.78, -1.23, 18.06], [-6.92, 0.69, 18.69], [-5.56, -3.72, 19.31], [-4.2, -1.89, 19.98], [-5.56, 0.01, 20.55], [-6.98, -4.32, 21.13], [-5.56, 3.74, 21.8], [-1.36, -0.67, 22.42], [-8.34, 1.25, 23.04], [-4.14, -3.05, 23.66], [-5.56, -1.24, 24.28], [-9.76, 0.6, 24.95], [-5.56, 2.5, 25.53], [-4.22, 4.36, 26.09], [-8.3, -0.04, 26.81], [-6.79, 1.76, 27.48], [-5.5, -2.66, 28.16], [-4.12, -0.63, 28.43], [-5.03, 1.46, 29.16], [-4.23, 3.34, 30.37], [-3.39, 0.21, 30.53], [-7.37, -0.6, 30.67], [-9.04, -1.46, 43.13], [-8.28, -3.95, 43.13], [-6.35, -3.74, 43.4], [-7.74, -0.63, 41.74], [-6.67, -2.39, 41.71], [-8.8, 1.13, 41.71], [-8.34, -4.08, 40.19], [-8.99, -1.33, 40.19], [-5.42, -1.67, 40.18], [-8.66, -2.7, 38.62], [-8.83, 1.08, 38.61], [-6.64, -2.34, 38.6], [-8.97, -1.3, 37.08], [-8.36, -4.11, 37.08], [-6.35, -3.76, 37.08], [-7.74, -0.62, 35.54], [-6.7, -2.39, 35.51], [-8.8, 1.14, 35.46], [-8.32, -4.07, 34.0], [-8.99, -1.34, 34.02], [-5.48, -1.7, 33.97], [-8.65, -2.7, 32.47], [-8.64, 1.05, 32.34], [-6.72, -2.39, 32.43], [-2.56, 0.62, 43.13], [-4.58, 4.35, 43.13], [-2.64, 4.56, 43.4], [-1.25, 1.44, 41.74], [-2.96, 5.91, 41.71], [-2.31, 3.21, 41.71], [-4.63, 4.22, 40.19], [-2.5, 0.74, 40.19], [-10.05, 0.41, 40.18], [-2.17, -0.63, 38.62], [-2.34, 3.15, 38.61], [-2.94, 5.96, 38.6], [-2.47, 0.77, 37.08], [-4.65, 4.19, 37.08], [-2.64, 4.55, 37.06], [-1.24, 1.46, 35.53], [-2.96, 5.91, 35.47], [-2.31, 3.21, 35.44], [-4.62, 4.23, 34.05], [-2.5, 0.74, 34.05], [-10.01, 0.43, 33.87], [-2.19, -0.69, 32.5], [-2.25, 3.24, 32.28], [-3.05, 5.97, 32.47], [-7.19, 2.69, 43.13], [-6.43, 0.2, 43.13], [-4.49, 0.41, 43.4], [-5.88, 3.52, 41.74], [-4.82, 1.76, 41.71], [-4.17, -0.94, 41.71], [-6.49, 0.07, 40.19], [-7.13, 2.82, 40.19], [-3.56, 2.48, 40.18], [-6.81, 1.44, 38.62], [-4.19, -1.0, 38.61], [-4.79, 1.81, 38.6], [-7.12, 2.85, 37.1], [-6.5, 0.04, 37.08], [-4.49, 0.42, 37.08], [-5.89, 3.5, 35.54], [-4.8, 1.76, 35.47], [-4.18, -0.96, 35.51], [-6.49, 0.09, 34.03], [-7.15, 2.8, 34.04], [-3.56, 2.49, 33.85], [-6.72, 1.54, 32.47], [-4.14, -0.89, 32.61], [-4.79, 1.68, 32.38]], "relaxed_positions_A": [[-2.6, 3.06, 7.82], [-9.52, -1.66, 7.0], [-10.7, -0.29, 8.47], [-4.27, 1.98, 8.89], [-8.71, -2.33, 9.15], [-7.08, -0.62, 9.96], [-2.77, 1.33, 10.64], [-9.76, -3.01, 11.21], [-2.85, 5.06, 11.78], [-4.14, 0.59, 12.46], [-8.34, -3.72, 13.09], [-6.92, -1.79, 13.71], [-2.78, 0.02, 14.33], [-1.42, 1.85, 15.0], [-2.78, 3.75, 15.58], [-9.76, -0.58, 16.15], [-8.34, -4.96, 16.82], [-4.14, 3.07, 17.44], [-8.34, -1.23, 18.06], [-1.36, 0.69, 18.69], [-2.78, 2.5, 19.31], [-9.76, -1.89, 19.98], [-8.34, -6.21, 20.55], [-4.2, 1.91, 21.13], [-8.34, -2.48, 21.8], [-6.92, -0.67, 22.42], [-2.78, 1.25, 23.04], [-9.71, -3.05, 23.66], [-2.78, 4.99, 24.28], [-4.2, 0.6, 24.95], [-8.34, -3.73, 25.53], [-6.93, -1.88, 26.2], [-2.69, 0.08, 26.69], [-1.39, 1.93, 27.37], [-3.04, 3.66, 28.12], [-10.06, -0.56, 28.41], [-8.02, -4.56, 28.99], [-6.26, -3.66, 30.29], [-9.63, -1.06, 30.74], [-1.25, 1.35, 30.74], [-5.38, -3.16, 7.82], [-3.96, -1.66, 7.0], [-5.14, -0.29, 8.47], [-7.05, -4.24, 8.89], [-3.15, -2.33, 9.15], [-1.52, -0.62, 9.96], [-8.33, 1.33, 10.64], [-4.2, -3.01, 11.21], [-5.63, -1.17, 11.78], [-9.71, 0.59, 12.46], [-5.56, 2.51, 13.09], [-4.14, 4.43, 13.71], [-8.34, 0.02, 14.33], [-6.98, 1.85, 15.0], [-5.56, -2.47, 15.58], [-4.2, -0.58, 16.15], [-5.56, 1.26, 16.82], [-6.92, -3.15, 17.44], [-2.78, -1.23, 18.06], [-6.92, 0.69, 18.69], [-5.56, -3.72, 19.31], [-4.2, -1.89, 19.98], [-5.56, 0.01, 20.55], [-6.98, -4.32, 21.13], [-5.56, 3.74, 21.8], [-1.36, -0.67, 22.42], [-8.34, 1.25, 23.04], [-4.14, -3.05, 23.66], [-5.56, -1.24, 24.28], [-9.76, 0.6, 24.95], [-5.56, 2.5, 25.53], [-4.22, 4.37, 26.09], [-8.32, -0.03, 26.83], [-6.8, 1.77, 27.47], [-5.55, -2.64, 28.14], [-4.06, -0.67, 28.47], [-4.97, 1.46, 29.06], [-4.27, 3.28, 30.39], [-3.39, 0.26, 30.58], [-7.32, -0.57, 30.7], [-9.05, -1.46, 43.18], [-8.29, -3.95, 43.17], [-6.36, -3.75, 43.44], [-7.75, -0.64, 41.78], [-6.68, -2.4, 41.75], [-8.81, 1.12, 41.75], [-8.35, -4.08, 40.23], [-9.0, -1.34, 40.23], [-5.43, -1.67, 40.22], [-8.67, -2.71, 38.66], [-8.83, 1.07, 38.65], [-6.65, -2.34, 38.65], [-8.99, -1.29, 37.14], [-8.36, -4.13, 37.14], [-6.35, -3.76, 37.12], [-7.76, -0.62, 35.59], [-6.71, -2.39, 35.54], [-8.8, 1.14, 35.49], [-8.33, -4.07, 34.05], [-9.0, -1.34, 34.07], [-5.5, -1.73, 34.0], [-8.66, -2.69, 32.47], [-8.64, 1.04, 32.37], [-6.73, -2.4, 32.44], [-2.56, 0.61, 43.18], [-4.58, 4.34, 43.17], [-2.65, 4.55, 43.44], [-1.26, 1.44, 41.78], [-2.97, 5.9, 41.75], [-2.32, 3.2, 41.75], [-4.64, 4.22, 40.23], [-2.51, 0.74, 40.23], [-10.06, 0.4, 40.22], [-2.18, -0.64, 38.66], [-2.35, 3.15, 38.65], [-2.94, 5.96, 38.65], [-2.49, 0.78, 37.13], [-4.65, 4.18, 37.14], [-2.65, 4.55, 37.1], [-1.24, 1.43, 35.57], [-2.97, 5.89, 35.48], [-2.31, 3.18, 35.51], [-4.63, 4.22, 34.09], [-2.52, 0.72, 34.06], [-10.01, 0.44, 33.91], [-2.18, -0.76, 32.47], [-2.25, 3.21, 32.33], [-3.04, 5.92, 32.5], [-7.2, 2.69, 43.18], [-6.44, 0.19, 43.17], [-4.5, 0.4, 43.44], [-5.89, 3.51, 41.78], [-4.83, 1.75, 41.75], [-4.18, -0.95, 41.75], [-6.49, 0.07, 40.23], [-7.14, 2.81, 40.23], [-3.57, 2.48, 40.22], [-6.82, 1.44, 38.66], [-4.2, -1.0, 38.65], [-4.8, 1.81, 38.65], [-7.13, 2.85, 37.15], [-6.5, 0.03, 37.14], [-4.5, 0.41, 37.12], [-5.88, 3.5, 35.61], [-4.81, 1.75, 35.52], [-4.18, -0.96, 35.54], [-6.49, 0.08, 34.08], [-7.15, 2.79, 34.11], [-3.53, 2.51, 33.93], [-6.74, 1.56, 32.48], [-4.14, -0.88, 32.68], [-4.8, 1.69, 32.51]], "largest_force_eV_per_A": 0.034}, "notes_on_the_results": {"warnings": ["The Fermi level has reached r²SCAN's own conduction band, whose carriers hold it back, so the barriers are less sure. The edges are read just behind the relaxed atoms.", "The joined cell has rearranged, moving an atom of Ge in Cu₂ZnGeSe₄ by 1.6 Å, and another search could end elsewhere.", "The crystals have begun to react or mix, and the values include that. These atoms have lost at least half of their shortest bonds to their own crystal, and are bonded to the other: 1 Se of Cu₂ZnGeSe₄ (from Cu to Mo)."]}, "run_times": ["structure search with the learned potential PET-MAD and D3 (152 atoms): 242 s on 16 vCPUs (Intel Xeon).", "r²SCAN+rVV10 potentials and edges of a bulk crystal in our DFT code (8 atoms): 9 s on 16 vCPUs (Intel Xeon).", "HSE06 band edges of a bulk crystal in our DFT code (8 atoms): 12 s on 16 vCPUs (AMD EPYC).", "r²SCAN+rVV10 relaxation of a slab in our DFT code, 7 runs (72 to 152 atoms): 68 to 1,490 s each on 16 vCPUs (AMD EPYC, Intel Xeon).", "r²SCAN+rVV10 single point of a slab in our DFT code, 3 runs (152 atoms): 408 to 636 s each on 60 vCPUs (Intel Xeon).", "r²SCAN+rVV10 single point of a slab in our DFT code, 4 runs (72 to 80 atoms): 68 to 195 s each on 16 vCPUs (AMD EPYC)."]}